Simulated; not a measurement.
{"formula": "CsCl4", "space_group": "P2_1/c", "property": "band gap", "method": {"name": "HSE06, without phonons or spin–orbit coupling, but for the values that name the coupling", "program": "dft", "known_error": "In our tests on 150 semiconductors to which it gave 1 to 4 eV, HSE06 missed the measured gap by 0.3 eV on average, and was up to about 1 eV too narrow in ionic ones."}, "notes": ["HSE06's band edges were sought on its k-mesh, at points where the ground state's bands lie at or near their edges, and where its own levels pointed to a narrower gap. So a place that symmetry doesn't fix is usually taken from those bands, and is only rough.", "Coordinates of k are in the reciprocal axes of the conventional cell.", "The remaining notes are on the crystal's structure and ground state.", "DFT overbinds the Cl₃⁻ ion. In our test of the free ion, Cl⁻ and Cl₂ bind by 1.07 eV in CCSD(T), but by 1.50 in r²SCAN and 1.29 in HSE06. So a crystal that holds it can seem more stable than it is, by about that difference for each ion. In our tests on three salts of Br₃⁻ and I₃⁻, which are measured from the solid halogens, r²SCAN and HSE06 differed by under 0.1 eV, against 0.6 to 0.7 for those of F₃⁻."], "values": {"band_gap_eV": 3.82, "gap_type": "direct", "valence_top_at": "near k = (0.06, 0.41, −0.03)", "conduction_bottom_at": "near k = (0.06, 0.41, −0.03)", "least_direct_gap_eV": 3.82, "band_gap_with_spin_orbit_eV": 3.81}, "structure": {"cell": {"a": 8.849, "b": 7.517, "c": 10.198, "beta": 114.35}, "sites": [["Cs", "4e", 0.2215, 0.1428, 0.3052], ["Cl", "4e", 0.0507, 0.6261, 0.9985], ["Cl", "4e", 0.1792, 0.5431, 0.4631], ["Cl", "4e", 0.3704, 0.7027, 0.3952], ["Cl", "4e", 0.4627, 0.1341, 0.6703]], "relaxed_in": "r²SCAN+rVV10", "starting_structure": "a guess, made by putting other elements into another crystal's structure, and relaxing or resizing it with learned potentials"}, "ground_state": {"method": "r²SCAN+rVV10", "program": "dft", "energy_above_hull_meV_per_atom": 1, "band_gap_eV": 2.8, "magnetic_order": "none"}, "notes_on_the_results": {"notes": ["The conduction bands are as low at a point near k = (0.21, 0.37, −0.24), to within 0.01 eV.", "The gap with spin–orbit coupling is HSE06's, less the 0.01 eV that the coupling takes from the gap in r²SCAN on this structure."]}, "run_times": {"this_property": ["HSE06 single point with band energies (20 atoms, 3×3×3 k-mesh, bands at 12 k-points): 84 s on 32 vCPUs (Intel Xeon).", "r²SCAN single point (20 atoms, 3×3×3 k-mesh): 33 s on 4 vCPUs (Intel Xeon).", "r²SCAN single point (20 atoms, 72 k-points): 19 s on 16 vCPUs (Intel Xeon).", "r²SCAN single point with band energies, 3 runs (20 atoms, 3×3×3 k-mesh): from 9 s (bands at 57 k-points) to 19 s (bands at 71 k-points) on 16 vCPUs, summing to 44 s.", "r²SCAN+SOC single point with band energies (20 atoms, 3×3×3 k-mesh, with a search for the band edges over many further k-points): 14 s on 16 vCPUs (AMD EPYC).", "Together these used 68 vCPU-minutes.", "Of these, the runs added for a study of the band edges with spin–orbit coupling (methods run: r²SCAN, r²SCAN+SOC) used 23 vCPU-minutes.", "A calculation may also rest on runs that weren't added for it."]}}